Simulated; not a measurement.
{"formula": "PaO2Br", "space_group": "Cmcm", "property": "effective masses", "method": {"name": "r²SCAN+rVV10 without spin–orbit coupling or phonons, as the bare bands' conductivity masses, averaged over each edge's carriers at 300 K", "program": "The DFT code and BoltzTraP2 26.3.1"}, "notes": ["The layers lie in the ac plane.", "A carrier's mass is the harmonic mean over directions.", "The distance to the next band is the least at one k-point, among the states within 0.1 eV of the edge.", "Values are capped at 50 mₑ. A heavier mass is only rough, and the interpolation's noise can make it far too light.", "In reality an actinide's 5f bands are much changed by spin–orbit coupling and by correlation, which are left out, so the figures for any edge that is made of them are only a rough guide.", "Coordinates of k are in the reciprocal axes of the conventional cell.", "The remaining notes are on the crystal's structure and ground state.", "Few compounds of Pa have been made, so a missing competing phase is likelier than usual.", "Where empty 5f levels set the gap, that in r²SCAN+rVV10 can be far narrower than a hybrid functional's, and we haven't tested it against measurement.", "With spin–orbit coupling a gap in r²SCAN+rVV10 is usually too narrow, so it needn't be nearer the real one than the gap without."], "caution": "Some of these results are doubtful; see the notes after them.", "structure": {"cell": {"a": 4.165, "b": 20.243, "c": 4.037}, "sites": [["Pa", "4c", 0, 0.0783, 0.25], ["O", "4c", 0, 0.5787, 0.25], ["O", "4c", 0, 0.9642, 0.25], ["Br", "4c", 0, 0.8136, 0.25]], "relaxed_in": "r²SCAN+rVV10", "starting_structure": "a guess, made by putting other elements into another crystal's structure, and relaxing or resizing it with learned potentials"}, "values": {"electron_mass_mₑ": 16, "electron_masses_by_direction_mₑ": {"along c": 8.4, "along a": 15, "along b": "over 50"}, "electron_mass_within_layers_mₑ": 11, "electron_density_of_states_mass_mₑ": 16, "effective_density_of_conduction_states_at_300_K_per_cm3": 1.6e+21, "conduction_bottom_at": "zone-boundary point k = (0.5, 0.5, 0)", "distance_to_the_next_conduction_band_eV": 0.0, "hole_mass_mₑ": 1.3, "hole_masses_by_direction_mₑ": {"along b": 0.89, "along c": 1.5, "along a": 2.1}, "hole_mass_within_layers_mₑ": 1.7, "hole_density_of_states_mass_mₑ": 2.4, "effective_density_of_valence_states_at_300_K_per_cm3": 9.5e+19, "valence_top_at": "near k = (0.22, 0, 0)", "distance_to_the_next_valence_band_eV": 0.01}, "ground_state": {"method": "r²SCAN+rVV10", "program": "dft", "energy_above_hull_meV_per_atom": 0, "magnetic_order": "none"}, "notes_on_the_results": {"notes": ["Electrons, whose edge lies at the zone-boundary point k = (0.5, 0.5, 0): 8.42 mₑ along c, 14.7 along a and 2600 along b, with a harmonic mean of 16.0. Within the layers the mass runs from 8.42 mₑ along c to 14.7 along a, with a harmonic mean of 10.7. Their density-of-states mass, with all bands and valleys, is 16.0 mₑ. At the edge's own wavevector, the next band lies 0.03 eV higher. Among the states within 0.1 eV of the edge, that vertical distance falls to zero.", "With spin–orbit coupling the valence top is at Γ, so the holes' masses may differ from these."], "on_the_method": {"known_error": "We have no test on bands as narrow as its electrons', whose masses depend strongly on the functional, and whose real carriers often hop as small polarons."}}, "run_times": {"this_property": ["r²SCAN+rVV10 single point with band energies, 2 runs (8 atoms, 60 k-points): 6 s (bands at 2 k-points) and 8 s (bands at 68 k-points) on 4 vCPUs (AMD EPYC).", "r²SCAN+rVV10 single point with band energies, 5 runs (8 atoms, 60 k-points): from 6 s (bands at 320 k-points) to 10 s (bands at 283 k-points) on 16 vCPUs (AMD EPYC), summing to 39 s.", "BoltzTraP2, band interpolation and Boltzmann transport (8 atoms, 12 bands, 685 irreducible k-points): 34 s on 4 vCPUs (AMD EPYC).", "Together these used 14 vCPU-minutes."]}}